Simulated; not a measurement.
{"material": "ZrTiSe4", "space_group": "P2/m (10)", "method": "Plane-wave PAW DFT, on a perfect, fully ordered crystal, which may really be disordered, or stable only at another pressure or temperature. The main method, r²SCAN, relaxed it at 0 K within its space group, and searched its primitive cell for a lower electronic or magnetic state.", "no_result": "In r²SCAN it has a gap, of 0.12 eV on its k-mesh, and no Fermi surface was found, so no Hall coefficient was calculated.", "structure_in_r²SCAN": {"conventional_cell": {"lengths_A": [6.3444, 3.6935, 6.4025], "angles_deg": [90.0, 90.04, 90.0]}, "primitive_vectors_A": [[6.3444, 0.0, 0.0], [0.0, 3.6935, 0.0], [-0.0047, 0.0, 6.4025]], "fractional_sites": [["Zr", 0.0, 0.0, 0.0], ["Ti", 0.0, 0.5, 0.5], ["Se", 0.2384, 0.0, 0.3455], ["Se", 0.7616, 0.0, 0.6545], ["Se", 0.7539, 0.5, 0.1788], ["Se", 0.2461, 0.5, 0.8212]]}, "run_times": ["r²SCAN relaxation of the crystal, with a search for lower electronic states, in the DFT code (6 atoms): 132 s on 32 vCPUs (Intel Xeon).", "r²SCAN Fermi sheets at 0 K, with their orbits in a magnetic field, in the DFT code (6 atoms): 92 s on 16 vCPUs (Intel Xeon)."]}